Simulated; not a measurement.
{"property": "wetting of a surface by a metal: the energies of its first pseudomorphic layers", "metal": "Al", "substrate": "Re(0001)", "series": ["Whole layers on Re(0001), by the metal", "Whole layers of Al, by the substrate"], "slab": "The slab was cut from the bulk crystal, and its lowest 2 atoms are held. Its cell has 8 atoms.", "method": "Plane-wave PAW DFT, with a dipole correction, a 17×17 k-mesh and 0.15 eV of Gaussian smearing, from which the energies are extrapolated to none. r²SCAN+rVV10 (cutoff 450 eV) chose the structures. PBEsol (420 eV), rev-vdW-DF2 (420 eV) and RPBE (420 eV) relaxed those again wherever they give a value, with no wider search. Each of these has its own lattice constant, with r²SCAN+rVV10's c/a. In the DFT code each final energy had a search for lower electronic states with collinear spins, which doesn't try every magnetic order. There is no spin–orbit, zero-point or thermal term, and no vibrations were calculated. The free atom is in each method's lowest state, which needn't be the real atom's.", "search": "Each layer has one atom in the face's smallest cell. It was relaxed from each deep hollow of the best stack so far. Each method then relaxed the best again from a shifted start with no symmetry, while the other places may be saddles. The buried layer began as the first, with its atom and the substrate's top one swapped. The face's smallest cell allows nothing with a longer period, such as a slightly denser or looser layer, a dislocation, a ripple, or an alloy or antiferromagnetic order within a layer, any of which could lie lower. The clean face is unreconstructed too, which favours wetting where the real one reconstructs.", "definitions": "A layer's energy is the best stack's with it less the best without it, for each atom, over the unstrained bulk metal. If the first is negative, a whole layer is lower than large islands on this bare surface, so the metal wets it in equilibrium. If it's positive, this pseudomorphic layer alone doesn't wet.", "known_errors": "This method missed our own mark against measurements. In r²SCAN+rVV10 the first layer's sign gave the observed growth in 29 of 35 pairs, and wrongly said 'wets' in 1 and 'does not wet' in 5, while guessing that metals alone are wetted gets 29. Most of the latter misses are cobalt's. Real growth needn't be in equilibrium, and no nitride or carbide was among those pairs. On twelve of their own faces, metals' layers, which should be zero, were within 0.04 eV of it (about 1% of their cohesive energies). The smallest cell can hold a layer that isn't stable. Growing a stack layer by layer can miss a lower one. ", "layers'_energies_over_the_bulk_metal_eV": {"layer 1": {"r²SCAN+rVV10": -0.99, "PBEsol": -0.94, "rev-vdW-DF2": -0.92, "RPBE": -0.83}, "layer 2": {"r²SCAN+rVV10": -0.13, "PBEsol": -0.11, "rev-vdW-DF2": -0.13, "RPBE": -0.13}, "layer 3": {"r²SCAN+rVV10": 0.07, "PBEsol": 0.07, "rev-vdW-DF2": 0.06, "RPBE": 0.07}}, "agreement_on_the_sign": {"layer 1": "all 4 methods agree", "layer 2": "all 4 methods agree", "layer 3": "all 4 methods agree"}, "first_layer's_change_of_the_surface_energy_J_per_m2": {"r²SCAN+rVV10": -2.42, "PBEsol": -2.3, "rev-vdW-DF2": -2.23, "RPBE": -1.97}, "first_layer's_binding_against_free_atoms_eV": {"r²SCAN+rVV10": 4.73, "PBEsol": 4.75, "rev-vdW-DF2": 4.27, "RPBE": 3.98}, "first_layer_buried_under_the_substrate's_top_layer_over_lying_on_it_eV": {"r²SCAN+rVV10": 0.86, "PBEsol": 0.87, "rev-vdW-DF2": 0.85, "RPBE": 0.74}, "free_atom's_unpaired_electrons": {"r²SCAN+rVV10": 1.0, "PBEsol": 1.0, "rev-vdW-DF2": 1.0, "RPBE": 1.0}, "bulk_metal_cohesive_energy_eV": {"r²SCAN+rVV10": 3.74, "PBEsol": 3.81, "rev-vdW-DF2": 3.35, "RPBE": 3.16}, "in_r²SCAN+rVV10": {"surface_cell_ang": [[2.752, 0.0], [1.376, 2.383]], "bulk_metal": "fcc, with a = 3.990 Å", "principal_strains_of_the_layers_percent": {"against its own fcc (111)": [-2.5, -2.5]}, "clean_slab": {"work_function_eV": 5.07}, "with 1 layer": {"neighbours_beneath_from_the_first_layer_up": ["3 Re at 2.73 Å, and straight above Re at a depth of 4.34 Å"], "top_layer's_other_places_over_this_one_eV": {"3 Re at 2.71 Å": 0.04}, "Hirshfeld_moments_from_the_first_layer_up_muB": [0.0], "work_function_eV": 4.24, "atoms_ang": ["Re 0.000 0.000 2.000", "Re 2.752 1.589 4.226", "Re 0.000 0.000 6.492", "Re 2.752 1.588 8.667", "Re 0.000 0.000 10.952", "Re 2.752 1.588 13.116", "Re 0.000 0.000 15.427", "Re 2.751 1.589 17.547", "Al 4.126 2.383 19.766"]}, "with 2 layers": {"neighbours_beneath_from_the_first_layer_up": ["2 Re at 2.70 Å and 1 Re at 2.71 Å, and straight above Re at a depth of 4.32 Å", "3 Al at 2.85 Å"], "top_layer's_other_places_over_this_one_eV": {"3 Al at 2.85 Å, and straight above Re at a depth of 4.55 Å": 0.09}, "bader_charges_from_the_first_layer_up_e": [1.08, -0.06], "Hirshfeld_moments_from_the_first_layer_up_muB": [0.0, 0.0], "work_function_eV": 4.16, "atoms_ang": ["Re 0.000 0.000 2.000", "Re 2.752 1.589 4.226", "Re 0.000 0.003 6.490", "Re 2.752 1.593 8.670", "Re 0.000 0.006 10.949", "Re 2.752 1.596 13.122", "Re 0.001 0.009 15.424", "Re 2.752 1.597 17.552", "Al 4.128 2.391 19.741", "Al 5.504 3.186 22.108"]}, "with 3 layers": {"neighbours_beneath_from_the_first_layer_up": ["3 Re at 2.69 Å, and straight above Re at a depth of 4.29 Å", "3 Al at 2.80 Å", "3 Al at 2.83 Å, and straight above Re at a depth of 6.82 Å"], "top_layer's_other_places_over_this_one_eV": {"3 Al at 2.88 Å, and straight above Al at a depth of 4.75 Å": 0.08}, "Hirshfeld_moments_from_the_first_layer_up_muB": [0.0, 0.0, 0.0], "work_function_eV": 3.91, "atoms_ang": ["Re 0.000 0.000 2.000", "Re 2.752 1.589 4.226", "Re 0.000 0.000 6.492", "Re 2.752 1.588 8.670", "Re 0.000 0.000 10.952", "Re 2.751 1.589 13.122", "Re 0.000 0.001 15.421", "Re 2.751 1.590 17.537", "Al 4.127 2.384 19.710", "Al 5.503 3.180 22.020", "Al 6.878 3.975 24.357"]}, "with the buried layer": {"top_atoms_ang": ["Re 2.752 1.588 13.180", "Re 0.000 0.000 15.330", "Al 2.752 1.588 17.546", "Re 5.503 3.177 19.735"]}}, "run_times": ["r²SCAN+rVV10 relaxation of a bulk metal in the DFT code, 2 runs (1 to 2 atoms): 7 to 15 s each on 8 vCPUs (AMD EPYC).", "r²SCAN+rVV10 relaxation of a clean slab (8 atoms): 96 s on 16 vCPUs (AMD EPYC).", "r²SCAN+rVV10 relaxation of whole layers, with the search for lower states, in the DFT code, 8 runs (9 to 11 atoms): 129 to 324 s each on 8 vCPUs (AMD EPYC).", "r²SCAN+rVV10 relaxation of whole layers from a shifted start, with no symmetry, in the DFT code, 4 runs (9 to 11 atoms): 41 to 88 s each on 8 vCPUs (AMD EPYC).", "PBEsol relaxation of a bulk metal in the DFT code, 2 runs (1 to 2 atoms): 5 to 9 s each on 8 vCPUs (AMD EPYC).", "PBEsol relaxation of a clean slab (8 atoms): 9 s on 16 vCPUs (AMD EPYC).", "PBEsol relaxation of whole layers, with the search for lower states, in the DFT code, 4 runs (9 to 11 atoms): 74 to 172 s each on 8 vCPUs (AMD EPYC).", "PBEsol relaxation of whole layers from a shifted start, with no symmetry, in the DFT code, 4 runs (9 to 11 atoms): 27 to 82 s each on 8 vCPUs (AMD EPYC).", "rev-vdW-DF2 relaxation of a bulk metal in the DFT code, 2 runs (1 to 2 atoms): 6 to 11 s each on 8 vCPUs (AMD EPYC).", "rev-vdW-DF2 relaxation of a clean slab (8 atoms): 9 s on 16 vCPUs (AMD EPYC).", "rev-vdW-DF2 relaxation of whole layers, with the search for lower states, in the DFT code, 4 runs (9 to 11 atoms): 71 to 145 s each on 8 vCPUs (AMD EPYC).", "rev-vdW-DF2 relaxation of whole layers from a shifted start, with no symmetry, in the DFT code, 4 runs (9 to 11 atoms): 45 to 66 s each on 8 vCPUs (AMD EPYC).", "RPBE relaxation of a bulk metal in the DFT code, 2 runs (1 to 2 atoms): 6 to 8 s each on 8 vCPUs (AMD EPYC).", "RPBE relaxation of a clean slab (8 atoms): 6 s on 16 vCPUs (AMD EPYC).", "RPBE relaxation of whole layers, with the search for lower states, in the DFT code, 4 runs (9 to 11 atoms): 91 to 175 s each on 8 vCPUs (AMD EPYC).", "RPBE relaxation of whole layers from a shifted start, with no symmetry, in the DFT code, 4 runs (9 to 11 atoms): 40 to 70 s each on 8 vCPUs (AMD EPYC).", "r²SCAN+rVV10 single point of a clean slab, with the search for lower states, in the DFT code (8 atoms): 92 s on 16 vCPUs (AMD EPYC).", "r²SCAN+rVV10 states of a free atom in the DFT code (1 atoms): 222 s on 8 vCPUs (AMD EPYC).", "PBEsol single point of a clean slab, with the search for lower states, in the DFT code (8 atoms): 35 s on 16 vCPUs (AMD EPYC).", "PBEsol states of a free atom in the DFT code (1 atoms): 65 s on 8 vCPUs (AMD EPYC).", "rev-vdW-DF2 single point of a clean slab, with the search for lower states, in the DFT code (8 atoms): 41 s on 16 vCPUs (AMD EPYC).", "rev-vdW-DF2 states of a free atom in the DFT code (1 atoms): 147 s on 8 vCPUs (AMD EPYC).", "RPBE single point of a clean slab, with the search for lower states, in the DFT code (8 atoms): 48 s on 16 vCPUs (AMD EPYC).", "RPBE states of a free atom in the DFT code (1 atoms): 41 s on 8 vCPUs (AMD EPYC)."]}